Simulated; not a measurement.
{"series": "Adsorption of compounds of S on bare NiSi(010), in the setting Pnma, whose b is the shortest axis", "what_changes": "the ligands", "about": "These values are gathered from the members' own records, and the series may have further members that aren't given here. A pair of members is compared in the methods that have both. The methods disagree on it if two put it in opposite orders, each by more than any stated margin, and it's otherwise too close to tell if one is within that margin. Signs are counted likewise. A percentage is null where the mean size is within the margin. Agreement between methods doesn't show that they're right.", "quantities": [{"quantity": "adsorption energy, in eV", "methods_and_checks": ["Plane-wave PAW DFT, with one adsorbate in a periodic slab's cell. A learned potential proposed the poses, r²SCAN+rVV10 relaxed the best, and the other functionals took its lowest structure, which they relaxed again on metals and left as it was elsewhere, so another form may be lower in them. Each value is for the lowest structure found in which the adsorbate stays whole, counted from the clean slab and the free adsorbate, and is negative for binding. A member that reacted in every start, or in effect in its lowest structure, is missing. Reactions weren't searched for and no barrier was calculated, so a member with no remark on a lower product may be only metastable too. Members can also differ in their cell, as each one's coverage shows, and unlike surfaces in their slab's thickness and in how fully they're ended."], "members": [{"member": "SOCl2", "note": "0.9 per nm²; O bonded to the surface's Si at 1.74 Å; counted from a metastable form of the clean slab; the search also met a lower product of a reaction, at -6.52 eV in r²SCAN+rVV10; its class is unchecked against measurements; its own record has a doubt", "r²SCAN+rVV10": -3.83, "rev-vdW-DF2": -3.43}, {"member": "SF4", "note": "0.9 per nm²; F bonded to the surface's Ni at 2.06 Å; counted from a metastable form of the clean slab; the search also met a lower product of a reaction, at -5.68 eV in r²SCAN+rVV10; its class is unchecked against measurements", "r²SCAN+rVV10": -1.37, "rev-vdW-DF2": -1.1, "vdW-DF2": -0.81}, {"member": "SF6", "note": "0.9 per nm²; no bond to the surface; counted from a metastable form of the clean slab; the search also met a lower product of a reaction, at -7.09 eV in r²SCAN+rVV10; its class is unchecked against measurements", "r²SCAN+rVV10": -0.26, "rev-vdW-DF2": -0.19}], "agreement": {"margin": 0.05, "all methods": {"on_each_member's_sign": {"agree": 3, "disagree": 0}, "on_each_pair's_order": {"agree": 3, "disagree": 0}}, "rev-vdW-DF2 against r²SCAN+rVV10": {"on_each_member's_sign": {"agree": 3, "disagree": 0}, "on_each_pair's_order": {"agree": 3, "disagree": 0}, "mean_difference": 0.247, "mean_absolute_difference_as_percent_of_the_mean_size": 13.6, "mean_absolute_difference_in_changes_between_members_as_percent_of_their_mean_size": 9.2}}}]}